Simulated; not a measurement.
{"property": "segregation of a dopant, solute or vacancy to a planar fault", "host": "InP", "host_structure": "zinc-blende", "fault": "antiphase boundary on (1 1 0)", "guest": "Sn on a site of P, at a charge of −1", "series": ["Guests on sites of P at the antiphase boundary on (1 1 0) in zinc-blende InP"], "definition": "A segregation energy is that of the cell with the guest at a site, less that with it at the reference, 7.3 Å from the fault's middle. A negative one means that the fault binds the guest. The two elements change places across the boundary, so that as built like atoms bond, as many of each. As the clean fault relaxed, its two sides moved 0.7 Å sideways from the ideal structure's. The cell has a uniform background of opposite charge, and no free carriers. The record is for this charge alone, which needn't be the stable one.", "method": "r²SCAN, with plane waves and PAW, in a fixed periodic cell of 192 sites, in which the faults lie 17 Å apart and the guest 11.8 Å from its images. The learned potential PET-MAD, which knows no charge, relaxed 16 starts, with the guest or its neighbours pushed off each site. r²SCAN relaxed every atom, from each ideal site, shaken and without symmetry. The plane waves faded out smoothly about a cutoff of 360 eV, with Gaussian smearing of 0.01 eV, and energies are taken to zero width. The k-mesh was 2×2×1, shifted off Γ. The DFT code's search for lower electronic states ran on each final structure, and included magnetic ones. HSE06 and PBEsol repeated the main sites as single points on r²SCAN's structures, at 300 and 300 eV. The structures were scaled by 0.995 for PBEsol, which brings the pure host to that functional's own volume. There is no spin–orbit coupling, and no vibration or temperature. Neighbours are listed out to 3.12 Å, or to 1.22 times the nearest one's distance if that is more.", "known_errors": "No segregation energy has been checked against a measurement. Wider or longer cells moved ten guests' energies by 0.003 eV (3%) on average, and at most by 0.019. A search with about three times the starts, and harder shakes, changed one of 32 cases drawn at random by over 0.01 eV: an interstitial H, by 0.08. None of those guests had a lone pair.", "doubts": ["Some of these results are doubtful; see the notes after them."], "segregation_energy_on_the_site_nearest_the_fault's_middle_eV": {"r2SCAN": -0.607, "HSE06": -0.596, "PBEsol": -0.509}, "agreement": "The methods agree on the sign. They span 0.098, or 17% of their mean size.", "sites": [{"height_ang": -1.0, "segregation_energy_eV": {"r2SCAN": -0.607, "HSE06": -0.596, "PBEsol": -0.509}, "r2SCAN": {"without_the_guest": {"neighbours_ang": "1 P at 2.219, 2 In at 2.594, 1 In at 2.616", "bader_charge_e": -0.66}, "neighbours_ang": "1 P at 2.518, 2 In at 2.721, 1 In at 2.738", "move_off_the_site_ang": 0.03, "bader_charge_e": 0.01, "gap_on_a_mesh_that_misses_the_band_edges_eV": 1.18}}, {"height_ang": -3.2, "segregation_energy_eV": {"r2SCAN": 0.077, "HSE06": 0.084, "PBEsol": 0.064}, "r2SCAN": {"without_the_guest": {"neighbours_ang": "1 In at 2.545, 3 In at 2.553", "bader_charge_e": -0.98}, "neighbours_ang": "3 In at 2.689, 1 In at 2.691", "move_off_the_site_ang": 0.02, "bader_charge_e": -0.33, "gap_on_a_mesh_that_misses_the_band_edges_eV": 1.22}}, {"height_ang": -5.18, "segregation_energy_eV": {"r2SCAN": -0.101}, "r2SCAN": {"without_the_guest": {"neighbours_ang": "2 In at 2.558, 1 In at 2.564, 1 In at 2.573", "bader_charge_e": -0.97}, "neighbours_ang": "2 In at 2.689, 1 In at 2.704, 1 In at 2.709", "move_off_the_site_ang": 0.04, "bader_charge_e": -0.31, "gap_on_a_mesh_that_misses_the_band_edges_eV": 1.36}}, {"height_ang": -7.35, "role": "the reference", "stands_at_eV": 0.0, "r2SCAN": {"without_the_guest": {"neighbours_ang": "1 In at 2.551, 3 In at 2.559", "bader_charge_e": -0.97}, "neighbours_ang": "2 In at 2.687, 2 In at 2.693", "move_off_the_site_ang": 0.02, "bader_charge_e": -0.32, "gap_on_a_mesh_that_misses_the_band_edges_eV": 1.45}}], "clean_fault_r2SCAN": {"energy_mJ_per_m2": 469, "expansion_along_the_normal_ang": 0.007, "volume_for_each_site_ang3": 25.77}, "perfect_crystal_r2SCAN": {"space_group": "F-43m (216)", "unstrained_cell_to_which_the_indices_refer": {"a_ang": 5.907, "b_ang": 5.907, "c_ang": 5.907, "alpha": 90.0, "beta": 90.0, "gamma": 90.0}, "bulk_modulus_at_fixed_shape_and_sites_GPa": 68, "unstrained_gap_eV": 1.03}, "structures_r2SCAN": {"about": "The atoms are those nearest the guest, in Å from it, with z along the fault's normal.", "cell_ang": [[0.0, 11.814, 0.0], [-12.53, 0.0, 0.0], [0.0, 0.0, 33.429]], "at_a_height_of_-1.0_ang": ["Sn 0.000 0.000 0.000", "P -0.001 1.118 2.256", "In 2.212 -1.585 -0.051", "In -2.212 -1.585 -0.051", "In -0.002 1.688 -2.156", "In 2.084 2.562 2.064", "In -2.087 2.562 2.063", "In -0.001 -0.558 4.164", "P 4.219 0.027 -0.005", "P -4.220 0.027 -0.005", "P 2.119 -2.894 -2.237", "P -0.002 0.130 -4.226", "P -2.123 -2.894 -2.238", "P 2.111 3.127 -2.246", "P -2.114 3.127 -2.247", "In -2.139 -3.399 1.993", "In 2.138 -3.399 1.993", "P 4.168 0.999 1.989", "P -4.171 0.999 1.989"], "at_the_reference": ["Sn 0.000 0.000 0.000", "In 2.180 -1.568 0.113", "In -2.179 -1.568 0.112", "In 0.000 1.570 2.187", "In 0.000 1.559 -2.197", "P 2.128 -3.007 -2.017", "P -2.128 -3.008 -2.017", "P -2.109 3.009 -2.039", "P 2.109 3.010 -2.038", "P 4.204 -0.009 0.024", "P -4.203 -0.009 0.024", "P 0.000 0.033 4.235", "P 0.000 0.009 -4.248", "P -2.115 3.010 2.243", "P 2.115 3.010 2.243", "P -2.127 -3.012 2.238", "P 2.127 -3.013 2.238"]}, "notes_on_the_results": {"doubts": ["The two farthest sites differ by 0.101 eV, or 17% of the largest energy near the fault, so the reference is that uncertain."]}, "run_times": ["r²SCAN relaxation of the perfect crystal, in the DFT code (2 atoms): 7 s on 8 vCPUs (AMD EPYC).", "a search of a boundary's structures on the learned potential PET-MAD (32 atoms): 33 s on 16 vCPUs (Intel Xeon).", "r²SCAN relaxation of a fault, with single points of it and of the perfect crystal, in the DFT code (32 atoms): 157 s on 16 vCPUs (AMD EPYC).", "a search of a guest's sites and forms on the learned potential PET-MAD (192 atoms): 91 s on 16 vCPUs (AMD EPYC).", "r²SCAN runs of the wide cell without a guest, in the DFT code, 2 runs (192 atoms): 28 to 101 s each on 16 vCPUs (AMD EPYC, AMD EPYC 9755).", "r²SCAN relaxation and single point of a guest at one site, in the DFT code, 4 runs (192 atoms): 378 to 398 s each on 16 vCPUs (Intel Xeon).", "HSE06 single points on r²SCAN's structures, in the DFT code (192 atoms): 1,082 s on 32 vCPUs (AMD EPYC).", "PBEsol search for the perfect crystal's volume, in the DFT code (2 atoms): 4 s on 8 vCPUs (AMD EPYC).", "PBEsol single points on r²SCAN's structures, in the DFT code, 3 runs (192 atoms): 111 to 580 s each on 16 vCPUs (AMD EPYC, Intel Xeon)."]}